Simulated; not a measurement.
{"material": "Fm-3m Co₂FeSi(111) on P6₃/mmc BN(0001)", "family": "metals on semiconductors and insulators", "design": {"substrate": "BN", "film": "Co2FeSi", "fit": 1}, "method": "One abrupt interface between two stoichiometric slabs in vacuum, at 0 K, with the film strained to the substrate. Indices are on the axes of each space group's standard setting. Each crystal was relaxed beforehand in r²SCAN+rVV10 in VASP. The learned potential PET-MAD ranked its faces and endings, and with D3 chose the arrangement, and but for magnetic metals and some other magnets set the film's thinning and inner displacements and each slab's far face, which DFT holds as they are. r²SCAN+rVV10 in our DFT code (PAW, 480 eV, dipole correction) relaxed up to 6 Å on each side of the interface, and the same atoms of each slab alone, for up to three pairs of endings. The values are those of the pair with the highest work of separation less the cost of its two cuts, which is the potential's less what the bare slabs gain in DFT. Band edges are those of the unstrained bulk crystals in HSE06, plus any spin–orbit shift from r²SCAN in VASP, lined up by the atoms' potentials in each slab's middle, and followed to the interface along any field there.", "check_against_measurements": {"summary": "The barriers were compared with published measurements on 249 pairs, whatever face was measured and with a pair's two barriers related by its measured gap, and were 0.45 eV off for electrons and 0.53 for holes (root mean square), with the largest misses on wide gaps. Their differences between two substrates under one metal beat predicting none, though for electrons only narrowly without the gaps of over 5 eV, but those between two metals on one substrate didn't: they were 0.44 eV off against 0.38, though 70% of those measured at 0.2 eV or more had the right sign. The works were compared with those of 62 pairs, mostly from liquid drops on ceramics or glass and then raised by 28% (the median by which the solid metals' calculated surface energies exceed their liquids' measured surface tensions), and were 0.76 J/m² too high on average, most of all on nitrides, SiC and diamond, and their differences were worse than predicting none (1.04 against 0.54 J/m²). The dipole is unchecked. Where two metals' barriers were calculated to differ by 0.65 eV or more, the measured difference was typically a third of that, so a ranking of metals is the calculation's, and may not hold in real contacts. The 25 electron barriers that were calculated at 0.6 eV or less, with 1.5 eV or more for holes, were 0.5 eV too low on average. About a fifth of the library was added after this comparison: most of its magnets, ordered alloys and semimetals, every crystal of over 24 atoms, and those with Pr, Nd or a noble gas. Eleven electron barriers with those metals, seven of them Cr's, were then 0.77 eV off, or 0.43 without Cr on BN, which was 2.2 eV too low. Three more were stopped unfinished.", "properties": {"electron barrier": {"bar": "missed, with an error in a change of substrate of 0.63 eV, against a bar of 0.40 and 1.31 for predicting no change", "least_change_taken_as_resolved": "0.65 eV"}, "hole barrier": {"bar": "missed, with an error in a change of substrate of 0.80 eV, against a bar of 0.40 and 1.71 for predicting no change", "least_change_taken_as_resolved": "0.8 eV"}}, "failed": {"a barrier's change between two metals on one substrate": "an error of 0.44 eV, against a bar of 0.40 and 0.38 for predicting no change", "work of separation": "an error in a change of 1.04 J/m², against a bar of 0.45 and 0.54 for predicting no change"}}, "known_limit": "Against measurements of liquid metals on crystals with a gap, this method's works of separation did worse than predicting no change. They are those of ideal, clean faces, and can be many times the measured ones, above all on diamond, SiC and nitrides.", "warnings": ["r²SCAN often makes a magnetic metal's moments too large, as it may Co₂FeSi's.", "Nothing tests how far the two crystals would react in time, or whether this interface could be grown. Other faces, endings or oxygen contents can give very different values."], "substrate": {"formula": "BN", "space_group": "P6_3/mmc", "lattice_lengths_A": [2.502, 2.502, 6.471], "face": "(0001)", "cells_in_the_ending": 1, "outer_planes_before_relaxing": "BN, BN at 3.2 Å", "on_the_relaxed_bare_face": "each element's outermost atom lies at a depth of 0.0 Å for B and 0.0 Å for N", "hse06_gap_eV": 5.52, "r2scan_rvv10_gap_without_spin_orbit_coupling_eV": 4.72, "spin_orbit_coupling_included": false, "bare_ionisation_energy_eV": 6.59, "bare_electron_affinity_eV": 1.07}, "film": {"formula": "Co2FeSi", "space_group": "Fm-3m", "lattice_lengths_A": [5.587, 5.587, 5.587], "face": "(111)", "cells_in_the_ending": 1, "outer_planes_before_relaxing": "Si, Co at 0.8 Å, Fe at 1.6 Å, Co at 2.4 Å", "on_the_relaxed_bare_face": "each element's outermost atom lies at a depth of 0.0 Å for Si, 0.7 Å for Co and 1.4 Å for Fe", "note": "The lattice lengths are the unstrained crystal's, and the bare levels the strained film's.", "bare_work_function_eV": 4.94}, "fit": "3 cells of Co₂FeSi(111) on 7 of BN(0001), with [1-21] along [5-4-10], in 38.0 Å² and 132 atoms; the film is strained by −3.2% and −3.2% in the plane and +3.6% along its normal", "values": {"electron_barrier_eV": 3.33, "hole_barrier_eV": 2.18, "work_of_separation_J_per_m2": 0.39, "shortest_distance_across_A": 3.41, "interface_dipole_eV": 0.54}, "standard_errors": {"work_of_separation_J_per_m2": 0.04, "electron_barrier_eV": 0.76, "hole_barrier_eV": 0.76, "interface_dipole_eV": 0.26, "shortest_distance_across_A": 0.24}, "definitions": {"electron_barrier_eV": "The substrate's conduction edge less the Fermi level.", "hole_barrier_eV": "The Fermi level less the substrate's valence edge.", "work_of_separation_J_per_m2": "The energy to part the interface into two relaxed slabs, with the film still strained.", "shortest_distance_across_A": "The shortest distance between an atom of the substrate and one of the film.", "interface_dipole_eV": "How far joining raises the film's levels against the substrate's, from where a common vacuum level puts them.", "standard_errors": "Rough allowances for tied endings, a field in a slab, charge in r²SCAN's bands or a semimetal's gap on the k-mesh. They aren't statistical, and leave out the method's own error."}, "search": ["the learned potential PET-MAD, with D3's dispersion, relaxed 48 placings of 3 pairs of endings, and has a work of separation of 0.36 J/m² for this one", "BN ends, before relaxing and in one cell of its face, in BN, BN at 3.2 Å", "Co₂FeSi ends, before relaxing and in one cell of its face, in Si, Co at 0.8 Å, Fe at 1.6 Å, Co at 2.4 Å", "the potential has no spin, and was given Ni in place of Co and Cr in place of Fe", "in the search, magnetic Co₂FeSi kept its bulk's structure throughout"], "other_endings": ["in the same DFT with Co₂FeSi ending in Fe, Co at 0.8 Å, Si at 1.6 Å, Co at 2.4 Å, which ranks 0.00 J/m² behind: electron barrier 1.82 eV, hole barrier 3.70 eV, dipole +1.06 eV and work of separation 0.47 J/m², with a bare work function of 3.95 eV for Co₂FeSi and Fe–N nearest across (its joined cell's furthest atom, of Co, moved 0.21 Å)", "in the same DFT with Co₂FeSi ending in Co, Fe at 0.8 Å, Co at 1.6 Å, Si at 2.4 Å, which ranks 0.12 J/m² behind: electron barrier 2.24 eV, hole barrier 3.28 eV, dipole +1.47 eV and work of separation 0.53 J/m², with a bare work function of 4.78 eV for Co₂FeSi and Co–N nearest across (its joined cell's furthest atom, of B, moved 0.34 Å)", "another pair of endings ties with the first, in this ranking or in the potential's alone, so its values could have come first"], "bonding": "shortest distance across 3.41 Å (Si–N, the film's atom first); contacts within 1.17 times their covalent radii and 0.7 Å of both atoms' shortest: none", "magnetism": ["bulk Co₂FeSi is ferromagnetic, with 1.5 µB on Co and 3.1 µB on Fe and 6.0 µB for each formula unit, which came lowest from 10 collinear starts in VASP's r²SCAN before it was relaxed, by 186 meV for each magnetic atom; longer and non-collinear orders weren't tried, and the real crystal's may differ", "in our DFT code's spheres, which differ from VASP's, its magnetic atoms nearest the interface have 2.9 µB on Fe and 1.2 µB on Co, against 2.9 µB on Fe and 1.2 µB on Co at the bare face; inside the slab they have 3.0 µB on Fe and 1.5 µB on Co", "with spins started as in the bulk, the joined cell has 67.8 µB, and its parts 67.8"], "moments_of_the_structures_atoms_bohr_magnetons": [-0.0, 0.0, -0.0, -0.0, 0.0, 0.0, -0.0, 0.0, -0.0, 0.0, -0.0, 0.0, 0.0, -0.0, 0.0, -0.0, 0.0, -0.0, 0.0, 0.0, -0.0, 0.0, 0.0, 0.0, -0.0, 0.0, -0.0, -0.0, -0.0, -0.0, -0.0, 0.0, -0.0, 0.0, -0.0, 0.0, 0.0, -0.0, 0.0, -0.0, -0.0, 0.0, 0.0, 0.0, -0.0, 0.0, -0.0, 0.0, -0.0, -0.0, -0.0, 0.0, -0.0, -0.0, -0.0, 0.0, 0.0, 0.0, 0.0, -0.0, 0.0, -0.0, -0.0, -0.0, -0.0, 0.0, 0.0, 0.0, 0.0, 0.0, 0.0, 0.0, -0.0, -0.0, -0.0, -0.0, -0.0, -0.0, -0.0, 0.0, -0.0, 0.0, -0.0, 0.0, 1.93, 2.89, 1.42, -0.03, 1.39, 3.02, 1.45, -0.0, 1.49, 2.99, 1.44, -0.01, 1.28, 2.9, 1.22, -0.0, 1.93, 2.89, 1.42, -0.03, 1.39, 3.02, 1.45, -0.0, 1.49, 2.99, 1.44, -0.01, 1.28, 2.9, 1.22, -0.0, 1.93, 2.89, 1.42, -0.03, 1.39, 3.02, 1.45, -0.0, 1.49, 2.99, 1.44, -0.01, 1.28, 2.9, 1.22, -0.0], "structure": {"cell_A": [[-1.251, 6.501, 0.0], [-5.005, -4.334, 0.0], [0.0, 0.0, 46.08]], "symbols": "B N B N B N B N B N B N B N B N B N B N B N B N B N B N B N B N B N B N B N B N B N B N B N B N B N B N B N B N B N B N B N B N B N B N B N B N B N B N B N B N B N B N Co Fe Co Si Co Fe Co Si Co Fe Co Si Co Fe Co Si Co Fe Co Si Co Fe Co Si Co Fe Co Si Co Fe Co Si Co Fe Co Si Co Fe Co Si Co Fe Co Si Co Fe Co Si", "substrate_atoms": 84, "positions_from_the_learned_potential_A": [[-3.74, -0.72, 6.84], [-2.49, -1.44, 6.84], [-2.51, -1.45, 10.16], [-3.76, -0.73, 10.16], [-3.75, -0.72, 13.53], [-2.5, -1.44, 13.53], [-2.5, -1.44, 16.76], [-3.75, -0.72, 16.76], [-3.74, -0.75, 20.12], [-2.49, -1.48, 20.12], [-2.49, -1.52, 23.46], [-3.75, -0.8, 23.45], [-4.99, 1.44, 6.84], [-3.74, 0.72, 6.84], [-3.76, 0.71, 10.16], [-5.01, 1.44, 10.16], [-5.0, 1.44, 13.53], [-3.75, 0.72, 13.53], [-3.75, 0.72, 16.76], [-5.0, 1.44, 16.76], [-5.0, 1.41, 20.12], [-3.74, 0.69, 20.12], [-3.75, 0.64, 23.45], [-5.0, 1.37, 23.44], [-2.49, 1.44, 6.84], [-1.23, 0.72, 6.84], [-1.26, 0.71, 10.16], [-2.51, 1.44, 10.16], [-2.5, 1.44, 13.53], [-1.25, 0.72, 13.53], [-1.25, 0.72, 16.76], [-2.5, 1.44, 16.76], [-2.49, 1.41, 20.12], [-1.24, 0.69, 20.12], [-1.24, 0.64, 23.47], [-2.5, 1.36, 23.44], [-3.74, 3.61, 6.84], [-2.49, 2.89, 6.84], [-2.51, 2.88, 10.16], [-3.76, 3.6, 10.16], [-3.75, 3.61, 13.53], [-2.5, 2.89, 13.53], [-2.5, 2.89, 16.76], [-3.75, 3.61, 16.76], [-3.74, 3.58, 20.12], [-2.49, 2.86, 20.12], [-2.5, 2.81, 23.46], [-3.75, 3.53, 23.45], [-4.99, -2.89, 6.84], [-4.99, 2.89, 6.84], [-5.01, 2.88, 10.16], [-5.01, -2.9, 10.16], [-5.0, -2.89, 13.53], [-5.0, 2.89, 13.53], [-5.0, 2.89, 16.76], [-5.0, -2.89, 16.76], [-4.99, -2.92, 20.12], [-4.99, 2.86, 20.12], [-5.0, 2.81, 23.46], [-5.0, -2.97, 23.47], [-1.23, 3.61, 6.84], [-4.99, -1.44, 6.84], [-5.01, -1.45, 10.16], [-1.26, 3.6, 10.16], [-1.25, 3.61, 13.53], [-5.0, -1.44, 13.53], [-5.0, -1.44, 16.76], [-1.25, 3.61, 16.76], [-1.24, 3.58, 20.12], [-4.99, -1.48, 20.12], [-5.0, -1.52, 23.47], [-1.25, 3.53, 23.46], [-1.23, -0.72, 6.84], [-1.23, 5.06, 6.84], [-1.26, 5.05, 10.16], [-1.26, -0.73, 10.16], [-1.25, -0.72, 13.53], [-1.25, 5.06, 13.53], [-1.25, 5.06, 16.76], [-1.25, -0.72, 16.76], [-1.24, -0.75, 20.12], [-1.24, 5.02, 20.12], [-1.24, 4.98, 23.46], [-1.24, -0.8, 23.46], [-1.78, 2.02, 39.24], [-3.45, 0.58, 38.41], [-3.87, 2.75, 37.57], [-1.78, 2.02, 36.74], [-3.45, 0.58, 35.9], [-3.87, 2.75, 35.07], [-1.78, 2.02, 34.23], [-3.45, 0.58, 33.4], [-3.87, 2.75, 32.56], [-1.78, 2.02, 31.73], [-3.45, 0.58, 30.89], [-3.87, 2.75, 30.05], [-1.78, 2.02, 29.22], [-3.45, 0.58, 28.38], [-3.87, 2.75, 27.55], [-1.78, 2.02, 26.71], [-3.03, -1.59, 39.24], [-4.7, -3.03, 38.41], [-5.12, -0.87, 37.57], [-3.03, -1.59, 36.74], [-4.7, -3.03, 35.9], [-5.12, -0.87, 35.07], [-3.03, -1.59, 34.23], [-4.7, -3.03, 33.4], [-5.12, -0.87, 32.56], [-3.03, -1.59, 31.73], [-4.7, -3.03, 30.89], [-5.12, -0.87, 30.05], [-3.03, -1.59, 29.22], [-4.7, -3.03, 28.38], [-5.12, -0.87, 27.55], [-3.03, -1.59, 26.71], [-5.53, 1.3, 39.24], [-2.2, 4.19, 38.41], [-1.36, -0.14, 37.57], [-5.53, 1.3, 36.74], [-2.2, 4.19, 35.9], [-1.36, -0.14, 35.07], [-5.53, 1.3, 34.23], [-2.2, 4.19, 33.4], [-1.36, -0.14, 32.56], [-5.53, 1.3, 31.73], [-2.2, 4.19, 30.89], [-1.36, -0.14, 30.05], [-5.53, 1.3, 29.22], [-2.2, 4.19, 28.38], [-1.36, -0.14, 27.55], [-5.53, 1.3, 26.71]], "relaxed_positions_A": [[-3.74, -0.72, 6.84], [-2.49, -1.44, 6.84], [-2.51, -1.45, 10.16], [-3.76, -0.73, 10.16], [-3.75, -0.72, 13.53], [-2.5, -1.44, 13.53], [-2.5, -1.44, 16.76], [-3.75, -0.72, 16.76], [-3.75, -0.75, 20.07], [-2.5, -1.47, 20.07], [-2.5, -1.48, 23.4], [-3.75, -0.76, 23.41], [-4.99, 1.44, 6.84], [-3.74, 0.72, 6.84], [-3.76, 0.71, 10.16], [-5.01, 1.44, 10.16], [-5.0, 1.44, 13.53], [-3.75, 0.72, 13.53], [-3.75, 0.72, 16.76], [-5.0, 1.44, 16.76], [-5.0, 1.42, 20.07], [-3.75, 0.7, 20.07], [-3.75, 0.68, 23.42], [-5.0, 1.41, 23.42], [-2.49, 1.44, 6.84], [-1.23, 0.72, 6.84], [-1.26, 0.71, 10.16], [-2.51, 1.44, 10.16], [-2.5, 1.44, 13.53], [-1.25, 0.72, 13.53], [-1.25, 0.72, 16.76], [-2.5, 1.44, 16.76], [-2.5, 1.42, 20.07], [-1.25, 0.7, 20.07], [-1.25, 0.68, 23.41], [-2.5, 1.41, 23.41], [-3.74, 3.61, 6.84], [-2.49, 2.89, 6.84], [-2.51, 2.88, 10.16], [-3.76, 3.6, 10.16], [-3.75, 3.61, 13.53], [-2.5, 2.89, 13.53], [-2.5, 2.89, 16.76], [-3.75, 3.61, 16.76], [-3.75, 3.59, 20.07], [-2.5, 2.87, 20.07], [-2.5, 2.85, 23.41], [-3.75, 3.57, 23.4], [-4.99, -2.89, 6.84], [-4.99, 2.89, 6.84], [-5.01, 2.88, 10.16], [-5.01, -2.9, 10.16], [-5.0, -2.89, 13.53], [-5.0, 2.89, 13.53], [-5.0, 2.89, 16.76], [-5.0, -2.89, 16.76], [-5.0, -2.91, 20.07], [-5.0, 2.87, 20.07], [-5.0, 2.85, 23.41], [-5.0, -2.93, 23.42], [-1.23, 3.61, 6.84], [-4.99, -1.44, 6.84], [-5.01, -1.45, 10.16], [-1.26, 3.6, 10.16], [-1.25, 3.61, 13.53], [-5.0, -1.44, 13.53], [-5.0, -1.44, 16.76], [-1.25, 3.61, 16.76], [-1.25, 3.59, 20.07], [-5.0, -1.47, 20.07], [-5.0, -1.49, 23.41], [-1.25, 3.57, 23.4], [-1.23, -0.72, 6.84], [-1.23, 5.06, 6.84], [-1.26, 5.05, 10.16], [-1.26, -0.73, 10.16], [-1.25, -0.72, 13.53], [-1.25, 5.06, 13.53], [-1.25, 5.06, 16.76], [-1.25, -0.72, 16.76], [-1.25, -0.75, 20.07], [-1.25, 5.03, 20.07], [-1.25, 5.02, 23.4], [-1.25, -0.76, 23.39], [-1.78, 2.02, 39.04], [-3.45, 0.58, 38.2], [-3.86, 2.75, 37.37], [-1.78, 2.02, 36.53], [-3.45, 0.58, 35.7], [-3.86, 2.75, 34.86], [-1.78, 2.02, 34.03], [-3.45, 0.58, 33.19], [-3.86, 2.75, 32.36], [-1.78, 2.02, 31.55], [-3.45, 0.58, 30.71], [-3.86, 2.75, 29.87], [-1.78, 2.02, 29.14], [-3.45, 0.58, 28.13], [-3.86, 2.75, 27.5], [-1.78, 2.02, 26.78], [-3.03, -1.59, 39.04], [-4.7, -3.03, 38.2], [-5.12, -0.87, 37.37], [-3.03, -1.59, 36.53], [-4.7, -3.03, 35.7], [-5.12, -0.87, 34.86], [-3.03, -1.59, 34.03], [-4.7, -3.03, 33.19], [-5.12, -0.87, 32.36], [-3.03, -1.59, 31.55], [-4.7, -3.03, 30.71], [-5.12, -0.87, 29.87], [-3.03, -1.59, 29.14], [-4.7, -3.03, 28.13], [-5.12, -0.87, 27.5], [-3.03, -1.59, 26.78], [-5.53, 1.3, 39.04], [-2.2, 4.19, 38.2], [-1.36, -0.14, 37.37], [-5.53, 1.3, 36.53], [-2.2, 4.19, 35.7], [-1.36, -0.14, 34.86], [-5.53, 1.3, 34.03], [-2.2, 4.19, 33.19], [-1.36, -0.14, 32.36], [-5.53, 1.3, 31.55], [-2.2, 4.19, 30.71], [-1.36, -0.14, 29.87], [-5.53, 1.3, 29.14], [-2.2, 4.19, 28.13], [-1.36, -0.14, 27.5], [-5.53, 1.3, 26.78]], "largest_force_eV_per_A": 0.071}, "run_times": ["structure search with the learned potential PET-MAD and D3 (132 atoms): 1,063 s on 16 vCPUs (AMD EPYC).", "r²SCAN+rVV10 potentials and edges of a bulk crystal in our DFT code (4 atoms): 3 s on 16 vCPUs (AMD EPYC).", "HSE06 band edges of a bulk crystal in our DFT code (4 atoms): 4 s on 16 vCPUs (AMD EPYC).", "r²SCAN+rVV10 relaxation of a slab in our DFT code, 10 runs (48 to 132 atoms): 41 to 3,992 s each on 16 vCPUs (Intel Xeon).", "r²SCAN+rVV10 single point of a slab in our DFT code, 3 runs (132 atoms): 345 to 546 s each on 60 vCPUs (AMD EPYC, Intel Xeon).", "r²SCAN+rVV10 single point of a slab in our DFT code, 4 runs (48 to 84 atoms): 58 to 392 s each on 16 vCPUs (Intel Xeon)."]}